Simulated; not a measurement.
{"material": "Fm-3m ZrN(100) on P2₁/c NdPO₄(010)", "family": "metals on semiconductors and insulators", "design": {"substrate": "NdPO4", "film": "ZrN", "fit": 1}, "method": "One abrupt interface between two stoichiometric slabs in vacuum, at 0 K, with the film strained to the substrate. Indices are on the axes of each space group's standard setting. Each crystal was relaxed beforehand in r²SCAN+rVV10 in VASP. The learned potential PET-MAD ranked its faces and endings, and with D3 chose the arrangement, and but for magnetic metals and some other magnets set the film's thinning and inner displacements and each slab's far face, which DFT holds as they are. r²SCAN+rVV10 in our DFT code (PAW, 480 eV, dipole correction) relaxed up to 6 Å on each side of the interface, and the same atoms of each slab alone, for up to three pairs of endings. The values are those of the pair with the highest work of separation less the cost of its two cuts, which is the potential's less what the bare slabs gain in DFT. Band edges are those of the unstrained bulk crystals in HSE06, plus any spin–orbit shift from r²SCAN in VASP, lined up by the atoms' potentials in each slab's middle, and followed to the interface along any field there.", "check_against_measurements": {"summary": "The barriers were compared with published measurements on 249 pairs, whatever face was measured and with a pair's two barriers related by its measured gap, and were 0.45 eV off for electrons and 0.53 for holes (root mean square), with the largest misses on wide gaps. Their differences between two substrates under one metal beat predicting none, though for electrons only narrowly without the gaps of over 5 eV, but those between two metals on one substrate didn't: they were 0.44 eV off against 0.38, though 70% of those measured at 0.2 eV or more had the right sign. The works were compared with those of 62 pairs, mostly from liquid drops on ceramics or glass and then raised by 28% (the median by which the solid metals' calculated surface energies exceed their liquids' measured surface tensions), and were 0.76 J/m² too high on average, most of all on nitrides, SiC and diamond, and their differences were worse than predicting none (1.04 against 0.54 J/m²). The dipole is unchecked. Where two metals' barriers were calculated to differ by 0.65 eV or more, the measured difference was typically a third of that, so a ranking of metals is the calculation's, and may not hold in real contacts. The 25 electron barriers that were calculated at 0.6 eV or less, with 1.5 eV or more for holes, were 0.5 eV too low on average. About a fifth of the library was added after this comparison: most of its magnets, ordered alloys and semimetals, every crystal of over 24 atoms, and those with Pr, Nd or a noble gas. Eleven electron barriers with those metals, seven of them Cr's, were then 0.77 eV off, or 0.43 without Cr on BN, which was 2.2 eV too low. Three more were stopped unfinished.", "properties": {"electron barrier": {"bar": "missed, with an error in a change of substrate of 0.63 eV, against a bar of 0.40 and 1.31 for predicting no change", "least_change_taken_as_resolved": "0.65 eV"}, "hole barrier": {"bar": "missed, with an error in a change of substrate of 0.80 eV, against a bar of 0.40 and 1.71 for predicting no change", "least_change_taken_as_resolved": "0.8 eV"}}, "failed": {"a barrier's change between two metals on one substrate": "an error of 0.44 eV, against a bar of 0.40 and 0.38 for predicting no change", "work of separation": "an error in a change of 1.04 J/m², against a bar of 0.45 and 0.54 for predicting no change"}}, "known_limit": "Against measurements of liquid metals on crystals with a gap, this method's works of separation did worse than predicting no change. They are those of ideal, clean faces, and can be many times the measured ones, above all on diamond, SiC and nitrides.", "warnings": ["The 4f electrons of Nd are held in the core, as for a trivalent atom, by pslibrary's PAW files with an added f projector that was set by agreement with VASP.", "In real NdPO₄, 4f levels can lie inside this gap, which may then be narrower by half an eV or more, and neither code has them.", "Nothing tests how far the two crystals would react in time, or whether this interface could be grown. Other faces, endings or oxygen contents can give very different values."], "caution": "Some of these results are doubtful; see the notes after them.", "substrate": {"formula": "NdPO4", "space_group": "P2_1/c", "lattice_lengths_A": [6.391, 6.945, 8.117], "face": "(010)", "cells_in_the_ending": 1, "outer_planes_before_relaxing": "O, O at 0.7 Å, NdPO at 1.1 Å, O at 1.4 Å", "on_the_relaxed_bare_face": "each element's outermost atom lies at a depth of 0.0 Å for O, 1.0 Å for P and 1.1 Å for Nd", "hse06_gap_eV": 7.51, "r2scan_rvv10_gap_without_spin_orbit_coupling_eV": 6.37, "spin_orbit_coupling_included": true, "bare_ionisation_energy_eV": 8.34, "bare_electron_affinity_eV": 0.82}, "film": {"formula": "ZrN", "space_group": "Fm-3m", "lattice_lengths_A": [4.58, 4.58, 4.58], "face": "(100)", "cells_in_the_ending": 1, "outer_planes_before_relaxing": "ZrN, ZrN at 2.3 Å", "on_the_relaxed_bare_face": "each element's outermost atom lies at a depth of 0.0 Å for N and 0.2 Å for Zr", "note": "The lattice lengths are the unstrained crystal's, and the bare levels the strained film's.", "bare_work_function_eV": 2.19}, "fit": "8 cells of ZrN(100) on 2 of NdPO₄(010), with [01-1] along [100], in 83.5 Å² and 240 atoms; the film is strained by +0.9% and −1.4% in the plane and +0.3% along its normal", "values": {"electron_barrier_eV": 1.77, "hole_barrier_eV": 5.75, "work_of_separation_J_per_m2": 0.82, "shortest_distance_across_A": 2.26, "interface_dipole_eV": -0.4}, "standard_errors": {}, "definitions": {"electron_barrier_eV": "The substrate's conduction edge less the Fermi level.", "hole_barrier_eV": "The Fermi level less the substrate's valence edge.", "work_of_separation_J_per_m2": "The energy to part the interface into two relaxed slabs, with the film still strained.", "shortest_distance_across_A": "The shortest distance between an atom of the substrate and one of the film.", "interface_dipole_eV": "How far joining raises the film's levels against the substrate's, from where a common vacuum level puts them."}, "search": ["the learned potential PET-MAD, with D3's dispersion, relaxed 32 placings, and has a work of separation of 0.86 J/m² for this one", "NdPO₄ ends, before relaxing and in one cell of its face, in O, O at 0.7 Å, NdPO at 1.1 Å, O at 1.4 Å", "ZrN ends, before relaxing and in one cell of its face, in ZrN, ZrN at 2.3 Å", "the potential has no spin, and was given La in place of Nd"], "other_endings": [], "bonding": "shortest distance across 2.26 Å (Zr–O, the film's atom first); contacts within 1.17 times their covalent radii and 0.7 Å of both atoms' shortest: Zr–O 6.0 per nm² at 2.26–2.77 Å, N–Nd 2.4 per nm² at 2.55–2.64 Å", "structure": {"cell_A": [[6.391, 0.0, 0.0], [-3.156, 13.073, 0.0], [0.0, 0.0, 48.0]], "symbols": "O O Nd P O O O O P Nd O O O O Nd P O O O O P Nd O O O O Nd P O O O O P Nd O O O O Nd P O O O O P Nd O O O O Nd P O O O O P Nd O O O O Nd P O O O O P Nd O O O O Nd P O O O O P Nd O O O O Nd P O O O O P Nd O O O O Nd P O O O O P Nd O O O O Nd P O O O O P Nd O O O O Nd P O O O O P Nd O O O O Nd P O O O O P Nd O O Zr N Zr N Zr N Zr N Zr N Zr N Zr N Zr N Zr N Zr N Zr N Zr N Zr N Zr N Zr N Zr N Zr N Zr N Zr N Zr N Zr N Zr N Zr N Zr N Zr N Zr N Zr N Zr N Zr N Zr N Zr N Zr N Zr N Zr N Zr N Zr N Zr N Zr N Zr N Zr N Zr N Zr N Zr N Zr N Zr N Zr N Zr N Zr N", "substrate_atoms": 144, "positions_from_the_learned_potential_A": [[1.97, 1.79, 6.83], [4.05, 3.2, 7.49], [-0.12, 1.97, 7.98], [3.1, 2.03, 7.82], [4.83, 6.06, 8.22], [4.03, 0.8, 8.02], [0.3, 4.29, 8.36], [2.39, 2.46, 9.16], [-0.57, 5.31, 9.12], [2.65, 5.06, 9.13], [0.47, 6.25, 9.72], [4.94, 4.64, 10.2], [-0.08, 1.73, 10.39], [4.47, 0.11, 11.02], [2.18, 1.44, 11.42], [5.35, 1.27, 11.49], [2.2, 4.06, 11.5], [4.4, 2.39, 11.89], [0.46, 5.74, 12.41], [-0.18, 0.77, 12.68], [1.37, 4.55, 12.71], [4.61, 4.7, 12.75], [0.39, 3.44, 13.11], [2.38, 4.91, 13.81], [2.43, 1.62, 13.88], [4.42, 3.1, 14.58], [0.2, 1.84, 14.94], [3.44, 1.98, 14.97], [4.99, 5.77, 15.0], [4.36, 0.81, 15.33], [0.37, 4.08, 15.83], [2.59, 2.5, 16.16], [-0.54, 5.25, 16.18], [2.6, 5.11, 16.22], [0.43, 6.37, 16.58], [4.84, 4.89, 17.28], [-0.02, 1.64, 17.35], [4.38, 0.17, 18.05], [2.21, 1.43, 18.41], [5.36, 1.29, 18.45], [2.23, 4.04, 18.47], [4.44, 2.45, 18.8], [0.45, 5.72, 19.3], [-0.18, 0.77, 19.63], [1.37, 4.55, 19.66], [4.61, 4.7, 19.69], [0.39, 3.44, 20.05], [2.38, 4.91, 20.75], [2.43, 1.62, 20.82], [4.42, 3.1, 21.52], [0.2, 1.84, 21.88], [3.44, 1.98, 21.92], [4.99, 5.77, 21.94], [4.34, 0.8, 22.26], [0.39, 4.16, 22.81], [2.61, 2.45, 23.14], [-0.59, 5.26, 23.17], [2.62, 5.1, 23.14], [0.25, 6.46, 23.65], [4.79, 4.8, 24.22], [-0.0, 1.87, 24.5], [4.45, 0.26, 24.98], [2.33, 1.41, 25.49], [5.56, 1.15, 25.57], [2.49, 3.99, 25.42], [4.78, 2.16, 26.46], [0.35, 5.02, 26.21], [0.21, 0.33, 26.36], [1.63, 4.37, 26.67], [4.57, 4.53, 26.73], [1.59, 3.0, 27.38], [2.41, 5.44, 27.45], [0.39, 8.32, 6.83], [2.47, 9.74, 7.49], [-1.7, 8.5, 7.98], [1.52, 8.57, 7.82], [3.25, 12.59, 8.22], [2.45, 7.34, 8.02], [-1.28, 10.82, 8.36], [0.81, 9.0, 9.16], [-2.15, 11.84, 9.12], [1.08, 11.6, 9.13], [-1.11, 12.79, 9.72], [3.36, 11.18, 10.2], [-1.65, 8.27, 10.39], [2.89, 6.65, 11.02], [0.6, 7.97, 11.42], [3.77, 7.8, 11.49], [0.62, 10.6, 11.5], [2.82, 8.92, 11.89], [-1.12, 12.27, 12.41], [-1.76, 7.31, 12.68], [-0.21, 11.09, 12.71], [3.04, 11.24, 12.75], [-1.18, 9.97, 13.11], [0.8, 11.45, 13.81], [0.85, 8.16, 13.88], [2.84, 9.64, 14.58], [-1.38, 8.37, 14.94], [1.86, 8.52, 14.97], [3.41, 12.3, 15.0], [2.78, 7.35, 15.33], [-1.2, 10.62, 15.83], [1.01, 9.03, 16.16], [-2.12, 11.79, 16.18], [1.03, 11.64, 16.22], [-1.14, 12.91, 16.58], [3.26, 11.43, 17.28], [-1.6, 8.18, 17.35], [2.8, 6.7, 18.05], [0.63, 7.97, 18.41], [3.78, 7.82, 18.45], [0.65, 10.58, 18.47], [2.86, 8.99, 18.8], [-1.12, 12.26, 19.3], [-1.76, 7.31, 19.63], [-0.21, 11.09, 19.66], [3.04, 11.24, 19.69], [-1.18, 9.97, 20.05], [0.8, 11.45, 20.75], [0.85, 8.16, 20.82], [2.84, 9.64, 21.52], [-1.38, 8.37, 21.88], [1.86, 8.52, 21.92], [3.41, 12.3, 21.94], [2.77, 7.35, 22.26], [-1.17, 10.66, 22.72], [1.04, 9.0, 23.15], [-2.13, 11.76, 23.13], [1.06, 11.63, 23.15], [-1.23, 12.86, 23.71], [3.27, 11.27, 24.19], [-1.8, 8.61, 24.69], [2.75, 6.83, 24.97], [0.54, 7.97, 25.49], [3.74, 7.76, 25.66], [0.56, 10.62, 25.4], [2.83, 8.7, 26.52], [-0.57, 12.18, 27.13], [-1.6, 6.99, 26.49], [0.4, 10.99, 26.88], [-2.59, 10.94, 26.56], [-0.31, 9.7, 27.41], [1.74, 11.39, 27.47], [3.87, 4.25, 40.97], [5.47, 2.62, 41.17], [2.27, 2.61, 38.78], [3.87, 4.25, 38.81], [3.87, 4.25, 36.5], [2.28, 5.88, 36.5], [2.27, 2.62, 34.2], [3.87, 4.25, 34.2], [3.86, 4.24, 31.89], [2.26, 2.61, 31.89], [2.22, 2.62, 29.64], [3.92, 4.24, 29.49], [0.68, 4.25, 40.97], [2.27, 2.62, 41.17], [5.46, 2.61, 38.78], [0.68, 4.25, 38.81], [0.67, 4.25, 36.5], [-0.92, 5.88, 36.5], [5.46, 2.62, 34.2], [0.67, 4.25, 34.2], [0.69, 4.24, 31.92], [5.46, 2.61, 31.9], [5.46, 2.57, 29.75], [0.64, 4.27, 29.65], [3.88, 7.52, 40.97], [-0.91, 5.88, 41.17], [2.28, 5.88, 38.78], [3.88, 7.52, 38.81], [3.88, 7.52, 36.5], [2.29, 9.15, 36.5], [2.28, 5.88, 34.2], [3.88, 7.52, 34.2], [3.88, 7.52, 31.92], [2.28, 5.88, 31.91], [2.29, 5.89, 29.65], [3.9, 7.53, 29.58], [0.69, 7.52, 40.97], [2.28, 5.88, 41.17], [-0.92, 5.88, 38.78], [0.69, 7.52, 38.81], [0.68, 7.52, 36.5], [-0.91, 9.15, 36.5], [-0.92, 5.88, 34.2], [0.68, 7.52, 34.2], [0.7, 7.52, 31.91], [-0.91, 5.88, 31.92], [-0.89, 5.93, 29.8], [0.71, 7.53, 29.53], [-2.5, 10.79, 40.97], [-0.9, 9.15, 41.17], [2.29, 9.15, 38.78], [-2.5, 10.79, 38.81], [-2.5, 10.79, 36.5], [2.3, 12.42, 36.5], [2.29, 9.15, 34.2], [-2.5, 10.79, 34.2], [-2.5, 10.79, 31.88], [2.29, 9.16, 31.9], [2.3, 9.12, 29.74], [-2.51, 10.78, 29.41], [0.7, 10.79, 40.97], [2.29, 9.15, 41.17], [-0.91, 9.15, 38.78], [0.7, 10.79, 38.81], [0.69, 10.79, 36.5], [-0.9, 12.42, 36.5], [-0.91, 9.15, 34.2], [0.69, 10.79, 34.2], [0.69, 10.79, 31.95], [-0.9, 9.16, 31.89], [-0.87, 9.16, 29.65], [0.68, 10.78, 29.77], [0.67, 0.98, 40.97], [-0.89, 12.42, 41.17], [2.3, 12.42, 38.78], [0.67, 0.98, 38.81], [0.66, 0.98, 36.5], [5.46, 2.62, 36.5], [2.3, 12.42, 34.2], [0.66, 0.98, 34.2], [0.66, 0.97, 31.9], [2.29, 12.42, 31.88], [2.25, 12.4, 29.67], [0.65, 0.97, 29.55], [3.86, 0.98, 40.97], [2.3, 12.42, 41.17], [-0.9, 12.42, 38.78], [3.86, 0.98, 38.81], [3.86, 0.98, 36.5], [2.27, 2.62, 36.5], [-0.9, 12.42, 34.2], [3.86, 0.98, 34.2], [3.84, 0.98, 31.9], [-0.9, 12.42, 31.89], [-0.9, 12.45, 29.67], [3.84, 0.98, 29.53]], "relaxed_positions_A": [[1.97, 1.79, 6.83], [4.05, 3.2, 7.49], [-0.12, 1.97, 7.98], [3.1, 2.03, 7.82], [4.83, 6.06, 8.22], [4.03, 0.8, 8.02], [0.3, 4.29, 8.36], [2.39, 2.46, 9.16], [-0.57, 5.31, 9.12], [2.65, 5.06, 9.13], [0.47, 6.25, 9.72], [4.94, 4.64, 10.2], [-0.08, 1.73, 10.39], [4.47, 0.11, 11.02], [2.18, 1.44, 11.42], [5.35, 1.27, 11.49], [2.2, 4.06, 11.5], [4.4, 2.39, 11.89], [0.46, 5.74, 12.41], [-0.18, 0.77, 12.68], [1.37, 4.55, 12.71], [4.61, 4.7, 12.75], [0.39, 3.44, 13.11], [2.38, 4.91, 13.81], [2.43, 1.62, 13.88], [4.42, 3.1, 14.58], [0.2, 1.84, 14.94], [3.44, 1.98, 14.97], [4.99, 5.77, 15.0], [4.36, 0.81, 15.33], [0.37, 4.08, 15.83], [2.59, 2.5, 16.16], [-0.54, 5.25, 16.18], [2.6, 5.11, 16.22], [0.43, 6.37, 16.58], [4.84, 4.89, 17.28], [-0.02, 1.64, 17.35], [4.38, 0.17, 18.05], [2.21, 1.43, 18.41], [5.36, 1.29, 18.45], [2.23, 4.04, 18.47], [4.44, 2.45, 18.8], [0.45, 5.72, 19.3], [-0.18, 0.77, 19.63], [1.37, 4.55, 19.66], [4.61, 4.7, 19.69], [0.39, 3.44, 20.05], [2.38, 4.91, 20.75], [2.43, 1.62, 20.82], [4.42, 3.1, 21.52], [0.2, 1.84, 21.88], [3.44, 1.98, 21.92], [4.99, 5.77, 21.94], [4.37, 0.81, 22.23], [0.38, 4.11, 22.77], [2.59, 2.45, 23.12], [-0.6, 5.21, 23.16], [2.58, 5.13, 23.13], [0.3, 6.37, 23.66], [4.73, 4.77, 24.17], [-0.01, 1.81, 24.35], [4.42, 0.26, 24.89], [2.29, 1.4, 25.39], [5.53, 1.16, 25.46], [2.38, 3.98, 25.28], [4.73, 2.2, 26.29], [0.19, 4.88, 26.16], [0.17, 0.38, 26.29], [1.53, 4.33, 26.54], [4.42, 4.53, 26.67], [1.6, 2.95, 27.24], [2.28, 5.45, 27.27], [0.39, 8.32, 6.83], [2.47, 9.74, 7.49], [-1.7, 8.5, 7.98], [1.52, 8.57, 7.82], [3.25, 12.59, 8.22], [2.45, 7.34, 8.02], [-1.28, 10.82, 8.36], [0.81, 9.0, 9.16], [-2.15, 11.84, 9.12], [1.08, 11.6, 9.13], [-1.11, 12.79, 9.72], [3.36, 11.18, 10.2], [-1.65, 8.27, 10.39], [2.89, 6.65, 11.02], [0.6, 7.97, 11.42], [3.77, 7.8, 11.49], [0.62, 10.6, 11.5], [2.82, 8.92, 11.89], [-1.12, 12.27, 12.41], [-1.76, 7.31, 12.68], [-0.21, 11.09, 12.71], [3.04, 11.24, 12.75], [-1.18, 9.97, 13.11], [0.8, 11.45, 13.81], [0.85, 8.16, 13.88], [2.84, 9.64, 14.58], [-1.38, 8.37, 14.94], [1.86, 8.52, 14.97], [3.41, 12.3, 15.0], [2.78, 7.35, 15.33], [-1.2, 10.62, 15.83], [1.01, 9.03, 16.16], [-2.12, 11.79, 16.18], [1.03, 11.64, 16.22], [-1.14, 12.91, 16.58], [3.26, 11.43, 17.28], [-1.6, 8.18, 17.35], [2.8, 6.7, 18.05], [0.63, 7.97, 18.41], [3.78, 7.82, 18.45], [0.65, 10.58, 18.47], [2.86, 8.99, 18.8], [-1.12, 12.26, 19.3], [-1.76, 7.31, 19.63], [-0.21, 11.09, 19.66], [3.04, 11.24, 19.69], [-1.18, 9.97, 20.05], [0.8, 11.45, 20.75], [0.85, 8.16, 20.82], [2.84, 9.64, 21.52], [-1.38, 8.37, 21.88], [1.86, 8.52, 21.92], [3.41, 12.3, 21.94], [2.79, 7.34, 22.23], [-1.15, 10.64, 22.67], [1.01, 8.99, 23.12], [-2.11, 11.73, 23.11], [1.08, 11.66, 23.13], [-1.17, 12.84, 23.65], [3.29, 11.26, 24.19], [-1.74, 8.44, 24.39], [2.7, 6.82, 24.88], [0.55, 8.01, 25.37], [3.77, 7.75, 25.47], [0.61, 10.57, 25.2], [2.91, 8.78, 26.25], [-0.63, 12.22, 26.79], [-1.59, 7.0, 26.34], [0.36, 11.03, 26.64], [-2.64, 10.99, 26.64], [-0.38, 9.75, 27.18], [1.65, 11.46, 27.3], [3.85, 4.28, 40.78], [5.44, 2.65, 40.99], [2.24, 2.65, 38.6], [3.85, 4.28, 38.63], [3.85, 4.28, 36.32], [2.25, 5.92, 36.32], [2.24, 2.65, 34.02], [3.85, 4.28, 34.02], [3.85, 4.28, 31.68], [2.24, 2.64, 31.71], [2.22, 2.65, 29.48], [3.92, 4.26, 29.26], [0.65, 4.28, 40.78], [2.25, 2.65, 40.99], [5.44, 2.65, 38.6], [0.65, 4.28, 38.63], [0.65, 4.28, 36.32], [-0.94, 5.92, 36.32], [5.44, 2.65, 34.02], [0.65, 4.28, 34.02], [0.67, 4.28, 31.76], [5.44, 2.65, 31.71], [5.45, 2.59, 29.55], [0.65, 4.31, 29.5], [3.86, 7.55, 40.78], [-0.94, 5.92, 40.99], [2.25, 5.91, 38.6], [3.86, 7.55, 38.63], [3.86, 7.55, 36.32], [2.26, 9.18, 36.32], [2.25, 5.92, 34.02], [3.86, 7.55, 34.02], [3.86, 7.55, 31.76], [2.26, 5.92, 31.72], [2.29, 5.91, 29.48], [3.88, 7.56, 29.43], [0.66, 7.55, 40.78], [2.26, 5.92, 40.99], [-0.94, 5.91, 38.6], [0.66, 7.55, 38.63], [0.66, 7.55, 36.32], [-0.93, 9.18, 36.32], [-0.94, 5.92, 34.02], [0.66, 7.55, 34.02], [0.68, 7.55, 31.75], [-0.93, 5.91, 31.73], [-0.9, 5.98, 29.59], [0.68, 7.56, 29.38], [-2.52, 10.82, 40.78], [-0.93, 9.18, 40.99], [2.26, 9.18, 38.6], [-2.52, 10.82, 38.63], [-2.52, 10.82, 36.32], [2.27, 12.45, 36.32], [2.26, 9.18, 34.02], [-2.52, 10.82, 34.02], [-2.53, 10.82, 31.67], [2.26, 9.19, 31.72], [2.28, 9.14, 29.56], [-2.53, 10.82, 29.18], [0.67, 10.82, 40.78], [2.27, 9.18, 40.99], [-0.93, 9.18, 38.6], [0.67, 10.82, 38.63], [0.67, 10.82, 36.32], [-0.92, 12.45, 36.32], [-0.93, 9.18, 34.02], [0.67, 10.82, 34.02], [0.66, 10.82, 31.79], [-0.92, 9.18, 31.7], [-0.91, 9.2, 29.48], [0.64, 10.81, 29.6], [0.64, 1.01, 40.78], [-0.92, 12.45, 40.99], [2.27, 12.45, 38.6], [0.64, 1.01, 38.63], [0.64, 1.01, 36.32], [5.44, 2.65, 36.32], [2.27, 12.45, 34.02], [0.64, 1.01, 34.02], [0.64, 1.01, 31.76], [2.26, 12.46, 31.71], [2.23, 12.44, 29.51], [0.63, 1.01, 29.44], [3.84, 1.01, 40.78], [2.28, 12.45, 40.99], [-0.92, 12.45, 38.6], [3.84, 1.01, 38.63], [3.84, 1.01, 36.32], [2.24, 2.65, 36.32], [-0.92, 12.45, 34.02], [3.84, 1.01, 34.02], [3.82, 1.01, 31.74], [-0.92, 12.45, 31.72], [-0.94, 12.49, 29.52], [3.83, 1.0, 29.4]], "largest_force_eV_per_A": 0.06}, "notes_on_the_results": {"warnings": ["The joined cell has rearranged, moving an atom of O in NdPO₄ by 1.3 Å, and another search could end elsewhere."]}, "run_times": ["structure search with the learned potential PET-MAD and D3 (240 atoms): 709 s on 16 vCPUs (AMD EPYC).", "r²SCAN+rVV10 potentials and edges of a bulk crystal in our DFT code (24 atoms): 10 s on 16 vCPUs (AMD EPYC).", "HSE06 band edges of a bulk crystal in our DFT code (24 atoms): 28 s on 60 vCPUs (AMD EPYC).", "r²SCAN+rVV10 relaxation of a slab in our DFT code, 3 runs (96 to 240 atoms): 136 to 2,434 s each on 16 vCPUs (Intel Xeon).", "r²SCAN+rVV10 single point of a slab in our DFT code (240 atoms): 485 s on 60 vCPUs (Intel Xeon).", "r²SCAN+rVV10 single point of a slab in our DFT code, 2 runs (96 to 144 atoms): 201 to 509 s each on 16 vCPUs (Intel Xeon)."]}